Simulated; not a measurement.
{"series": "Ordered monolayers: R = butyl; bare RuAl(110); 3.19 molecules per nm²", "what_changes": "the head", "about": "These values are gathered from the members' own records, and the series may have further members that aren't given here. A pair of members is compared in the methods that have both. The methods disagree on it if two put it in opposite orders, each by more than any stated margin, and it's otherwise too close to tell if one is within that margin. Signs are counted likewise. A percentage is null where the mean size is within the margin. Agreement between methods doesn't show that they're right.", "quantities": [{"quantity": "the energy of the equation, per molecule, in eV", "methods_and_checks": ["Plane-wave PAW DFT in VASP 6.6.1, at 0 K with no vibrations. rev-vdW-DF2 relaxed the structures, and r²SCAN+rVV10, optB88-vdW and BEEF-vdW are single points on those. These calculations missed our marks against measured monolayers, as their changes of work function are off by 69 to 87%, mostly too negative, and their energies are unchecked. A second, harder search of 55 random layers found a packing over 0.1 eV lower for 3 of them, by up to 0.3 eV (16%). It moved their changes of work function, which depend strongly on the packing, by about 0.14 eV (12%) on average, and by up to 1.6 eV."], "members": [{"member": "R–COOH → RCOO* + ½ H₂", "rev-vdW-DF2": -1.65, "r²SCAN+rVV10": -1.7, "optB88-vdW": -1.88, "BEEF-vdW": -1.34}, {"member": "R–C≡CH → RCC* + ½ H₂", "rev-vdW-DF2": -2.5, "r²SCAN+rVV10": -2.71, "optB88-vdW": -2.45, "BEEF-vdW": -1.91}, {"member": "R–NH₂ → RNH₂*", "rev-vdW-DF2": -1.38, "r²SCAN+rVV10": -1.47, "optB88-vdW": -1.46, "BEEF-vdW": -0.97}, {"member": "R–PO(OH)₂ → RPO₃* + H₂", "note": "The molecules have pulled 1 Al a cell out of the face, so they may go on to etch it.", "rev-vdW-DF2": -2.81, "r²SCAN+rVV10": -2.87, "optB88-vdW": -3.21, "BEEF-vdW": -2.41}, {"member": "R–PO(OH)₂ → RPO₃H* + ½ H₂", "rev-vdW-DF2": -2.26, "r²SCAN+rVV10": -2.36, "optB88-vdW": -2.52, "BEEF-vdW": -1.81}, {"member": "R–SH → RS* + ½ H₂", "rev-vdW-DF2": -2.44, "r²SCAN+rVV10": -2.56, "optB88-vdW": -2.45, "BEEF-vdW": -1.93}, {"member": "R–SO₃H → RSO₃* + ½ H₂", "rev-vdW-DF2": -1.9, "r²SCAN+rVV10": -2.06, "optB88-vdW": -2.13, "BEEF-vdW": -1.44}], "agreement": {"margin": 0.1, "all methods": {"on_each_member's_sign": {"agree": 7, "disagree": 0}, "on_each_pair's_order": {"agree": 17, "disagree": 0, "too_close_to_tell": 4}}, "r²SCAN+rVV10 against rev-vdW-DF2": {"on_each_member's_sign": {"agree": 7, "disagree": 0}, "on_each_pair's_order": {"agree": 20, "disagree": 0, "too_close_to_tell": 1}, "mean_difference": -0.113, "mean_absolute_difference_as_percent_of_the_mean_size": 5.3, "mean_absolute_difference_in_changes_between_members_as_percent_of_their_mean_size": 10.9}, "optB88-vdW against rev-vdW-DF2": {"on_each_member's_sign": {"agree": 7, "disagree": 0}, "on_each_pair's_order": {"agree": 18, "disagree": 0, "too_close_to_tell": 3}, "mean_difference": -0.166, "mean_absolute_difference_as_percent_of_the_mean_size": 8.4, "mean_absolute_difference_in_changes_between_members_as_percent_of_their_mean_size": 30.6}, "BEEF-vdW against rev-vdW-DF2": {"on_each_member's_sign": {"agree": 7, "disagree": 0}, "on_each_pair's_order": {"agree": 18, "disagree": 0, "too_close_to_tell": 3}, "mean_difference": 0.447, "mean_absolute_difference_as_percent_of_the_mean_size": 21.0, "mean_absolute_difference_in_changes_between_members_as_percent_of_their_mean_size": 17.0}}}, {"quantity": "the change of work function, in eV", "methods_and_checks": ["Plane-wave PAW DFT in VASP 6.6.1, at 0 K with no vibrations. rev-vdW-DF2 relaxed the structures, and r²SCAN+rVV10, optB88-vdW and BEEF-vdW are single points on those. These calculations missed our marks against measured monolayers, as their changes of work function are off by 69 to 87%, mostly too negative, and their energies are unchecked. A second, harder search of 55 random layers found a packing over 0.1 eV lower for 3 of them, by up to 0.3 eV (16%). It moved their changes of work function, which depend strongly on the packing, by about 0.14 eV (12%) on average, and by up to 1.6 eV."], "members": [{"member": "R–COOH → RCOO* + ½ H₂", "rev-vdW-DF2": -1.15, "r²SCAN+rVV10": -1.2, "optB88-vdW": -1.13, "BEEF-vdW": -1.05}, {"member": "R–C≡CH → RCC* + ½ H₂", "rev-vdW-DF2": -1.02, "r²SCAN+rVV10": -1.06, "optB88-vdW": -0.98, "BEEF-vdW": -0.93}, {"member": "R–NH₂ → RNH₂*", "rev-vdW-DF2": -2.3, "r²SCAN+rVV10": -2.39, "optB88-vdW": -2.3, "BEEF-vdW": -2.23}, {"member": "R–PO(OH)₂ → RPO₃* + H₂", "note": "The molecules have pulled 1 Al a cell out of the face, so they may go on to etch it.", "rev-vdW-DF2": -1.27, "r²SCAN+rVV10": -1.29, "optB88-vdW": -1.24, "BEEF-vdW": -1.17}, {"member": "R–PO(OH)₂ → RPO₃H* + ½ H₂", "rev-vdW-DF2": -1.37, "r²SCAN+rVV10": -1.39, "optB88-vdW": -1.34, "BEEF-vdW": -1.25}, {"member": "R–SH → RS* + ½ H₂", "rev-vdW-DF2": -1.16, "r²SCAN+rVV10": -1.19, "optB88-vdW": -1.13, "BEEF-vdW": -1.05}, {"member": "R–SO₃H → RSO₃* + ½ H₂", "rev-vdW-DF2": -2.04, "r²SCAN+rVV10": -2.05, "optB88-vdW": -2.01, "BEEF-vdW": -1.91}], "agreement": {"margin": 0.3, "all methods": {"on_each_member's_sign": {"agree": 7, "disagree": 0}, "on_each_pair's_order": {"agree": 11, "disagree": 0, "too_close_to_tell": 10}}, "r²SCAN+rVV10 against rev-vdW-DF2": {"on_each_member's_sign": {"agree": 7, "disagree": 0}, "on_each_pair's_order": {"agree": 11, "disagree": 0, "too_close_to_tell": 10}, "mean_difference": -0.0371, "mean_absolute_difference_as_percent_of_the_mean_size": 2.5, "mean_absolute_difference_in_changes_between_members_as_percent_of_their_mean_size": 5.5}, "optB88-vdW against rev-vdW-DF2": {"on_each_member's_sign": {"agree": 7, "disagree": 0}, "on_each_pair's_order": {"agree": 11, "disagree": 0, "too_close_to_tell": 10}, "mean_difference": 0.0257, "mean_absolute_difference_as_percent_of_the_mean_size": 1.7, "mean_absolute_difference_in_changes_between_members_as_percent_of_their_mean_size": 2.4}, "BEEF-vdW against rev-vdW-DF2": {"on_each_member's_sign": {"agree": 7, "disagree": 0}, "on_each_pair's_order": {"agree": 11, "disagree": 0, "too_close_to_tell": 10}, "mean_difference": 0.103, "mean_absolute_difference_as_percent_of_the_mean_size": 7.0, "mean_absolute_difference_in_changes_between_members_as_percent_of_their_mean_size": 4.3}}}]}